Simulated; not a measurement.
{"formula": "RbInI3", "space_group": "P-1", "property": "effective masses", "method": {"name": "r²SCAN+rVV10 without spin–orbit coupling or phonons, as the bare bands' conductivity masses, averaged over each edge's carriers at 300 K", "program": "The DFT code and BoltzTraP2 26.3.1", "known_error": "In our tests against HSE06 with spin–orbit coupling, r²SCAN's mean masses were 8% off for the electrons of 12 semiconductors and 13% off for the holes of nine, which were mostly too light."}, "notes": ["A carrier's mass is the harmonic mean over directions.", "The distance to the next band is the least at one k-point, among the states within 0.1 eV of the edge.", "Spin–orbit coupling on its heavy atoms can change the masses markedly.", "Coordinates of k are in the reciprocal axes of the conventional cell.", "The remaining notes are on the crystal's structure and ground state.", "The gap of a halide in r²SCAN+rVV10 is typically 25 to 35% too narrow, by our tests.", "With spin–orbit coupling a gap in r²SCAN+rVV10 is usually too narrow, so it needn't be nearer the real one than the gap without."], "caution": "The crystal's structure or ground state is in some doubt; see the notes after the results.", "values": {"electron_mass_mₑ": 0.99, "electron_masses_by_direction_mₑ": {"at 19° from [011]": 0.55, "at 13° from [01−1]": 0.88, "at 2° from the normal to the bc plane": 17}, "electron_density_of_states_mass_mₑ": 2.0, "effective_density_of_conduction_states_at_300_K_per_cm3": 7.2e+19, "conduction_bottom_at": "zone-boundary point k = (0, 0, 0.5)", "distance_to_the_next_conduction_band_eV": 1.24, "hole_mass_mₑ": 1.7, "hole_masses_by_direction_mₑ": {"at 25° from the normal to the bc plane": 0.7, "at 6° from [1−1−1]": 3.8, "at 17° from [01−1]": 10}, "hole_density_of_states_mass_mₑ": 3.6, "effective_density_of_valence_states_at_300_K_per_cm3": 1.7e+20, "valence_top_at": "zone-boundary point k = (0, 0, 0.5)", "distance_to_the_next_valence_band_eV": 0.3}, "structure": {"cell": {"a": 7.399, "b": 8.289, "c": 9.186, "alpha": 104.46, "beta": 97.33, "gamma": 118.83}, "sites": [["Rb", "2i", 0.1332, 0.2751, 0.3189], ["In", "2i", 0.328, 0.4012, 0.8653], ["I", "2i", 0.0793, 0.8045, 0.1007], ["I", "2i", 0.3275, 0.6555, 0.7129], ["I", "2i", 0.3564, 0.1377, 0.6255]], "relaxed_in": "r²SCAN+rVV10", "starting_structure": "a guess, made by putting other elements into another crystal's structure, and relaxing or resizing it with learned potentials"}, "ground_state": {"method": "r²SCAN+rVV10", "program": "dft", "energy_above_hull_meV_per_atom": 0, "magnetic_order": "none"}, "notes_on_the_results": {"notes": ["The remaining notes are on the crystal's structure and ground state.", "Learned potentials relaxed some other structures of this formula and put them higher, and DFT didn't calculate them, so one may still be lower."]}, "run_times": {"this_property": ["r²SCAN+rVV10 single point with band energies, 5 runs (10 atoms, 3×3×3 k-mesh): from 13 s (bands at 61 k-points) to 29 s (bands at 320 k-points) on 16 vCPUs (Intel Xeon), summing to 1.9 min.", "BoltzTraP2, band interpolation and Boltzmann transport (10 atoms, 3 bands, 593 irreducible k-points): 4 s on 4 vCPUs (AMD EPYC).", "Together these used 31 vCPU-minutes."]}}